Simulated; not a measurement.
{"formula": "Ni5SbP", "space_group": "P4/mmm", "property": "plasma frequency and Fermi velocity", "method": {"name": "r²SCAN", "program": "The DFT code and BoltzTraP2 26.3.1", "known_error": "In our tests on 28 metals, its plasma frequencies missed the measured ones by 13% in the median and were mostly too high, most of all in the magnets Fe and FeSn, at 1.7 and 2.6 times the measured."}, "notes": ["BoltzTraP2 interpolated the bands from 555 irreducible k-points. The sums over the Fermi surface are at 300 K, without spin–orbit coupling. The plasma frequency is Drude's, unscreened. All electrons are taken to have one mean free path λ, which isn't calculated. Correlations that make electrons heavier are left out.", "These are the figures of the magnetic order that is given, and can change much with that order."], "caution": "The crystal's structure or ground state is in some doubt; see the notes after the results.", "values": {"plasma_frequency_eV": 4.4, "rms_fermi_velocity_1e5_m_per_s": 3.55, "resistivity_times_mean_free_path_1e-16_ohm_m2": 10.3, "lowest_plasma_frequency_eV": 4.34, "highest_plasma_frequency_eV": 4.43, "resistivity_times_mean_free_path_along_best_axis_1e-16_ohm_m2": 9.63, "resistivity_times_mean_free_path_along_worst_axis_1e-16_ohm_m2": 12.0, "spin_polarisation_of_current_percent": 13}, "structure": {"cell": {"a": 3.68, "c": 6.286}, "sites": [["Ni", "1a", 0, 0, 0], ["Ni", "4i", 0, 0.5, 0.2975], ["Sb", "1c", 0.5, 0.5, 0], ["P", "1b", 0, 0, 0.5]], "relaxed_in": "r²SCAN", "starting_structure": "a guess, made by putting other elements into another crystal's structure, and relaxing or resizing it with learned potentials"}, "ground_state": {"method": "r²SCAN", "program": "dft", "energy_above_hull_meV_per_atom": 5, "magnetic_order": "ferromagnetic", "kind_of_order_is_decided_in_this_method": false}, "notes_on_the_results": {"notes": ["The plasma frequency is 4.43 eV in the ab plane and 4.34 along c, with a root mean square of 4.40.", "The resistivity times λ is 9.63 × 10⁻¹⁶ Ω m² in the ab plane and 12.0 along c, with a harmonic mean of 10.3.", "The mean plasma frequency is 3.31 eV for the majority spin and 2.89 eV for the minority spin, which add in squares. In these sums the two spins have 0.38 and 0.33 states per eV and atom, with root-mean-square velocities of 3.66 and 3.43 × 10⁵ m/s. With one relaxation time, the current's spin polarisation is 13%, in favour of the majority spin.", "The remaining notes are on the crystal's structure and ground state.", "The magnetic order is undecided, since the lowest states are too close to rank with confidence. DFT often gives a metal weak moments that the real one lacks, so this one's may not be real."]}, "run_times": {"this_property": ["r²SCAN single point with band energies, 5 runs (7 atoms, 980 k-points, spin-polarised): from 10 s (bands at 90 k-points) to 19 s (bands at 555 k-points) on 16 vCPUs (AMD EPYC), summing to 76 s.", "BoltzTraP2, band interpolation and Boltzmann transport, 3 runs (7 atoms, 12 bands): from 8 s (90 irreducible k-points) to 10 s (555 irreducible k-points) on 4 vCPUs (Intel Xeon), summing to 27 s.", "Together these used 22 vCPU-minutes."]}}